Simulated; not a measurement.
{"material": "Pm-3m HoMg(100) on P-43m Cu₃TaTe₄(100)", "family": "metals on semiconductors and insulators", "design": {"substrate": "Cu3TaTe4", "film": "HoMg", "fit": 1}, "method": "One abrupt interface between two stoichiometric slabs in vacuum, at 0 K, with the film strained to the substrate. Indices are on the axes of each space group's standard setting. Each crystal was relaxed beforehand in r²SCAN+rVV10 in VASP. The learned potential PET-MAD ranked its faces and endings, and with D3 chose the arrangement, and but for magnetic metals and some other magnets set the film's thinning and inner displacements and each slab's far face, which DFT holds as they are. r²SCAN+rVV10 in our DFT code (PAW, 480 eV, dipole correction) relaxed up to 6 Å on each side of the interface, and the same atoms of each slab alone, for up to three pairs of endings. The values are those of the pair with the highest work of separation less the cost of its two cuts, which is the potential's less what the bare slabs gain in DFT. Band edges are those of the unstrained bulk crystals in HSE06, plus any spin–orbit shift from r²SCAN in VASP, lined up by the atoms' potentials in each slab's middle, and followed to the interface along any field there.", "check_against_measurements": {"summary": "The barriers were compared with published measurements on 249 pairs, whatever face was measured and with a pair's two barriers related by its measured gap, and were 0.45 eV off for electrons and 0.53 for holes (root mean square), with the largest misses on wide gaps. Their differences between two substrates under one metal beat predicting none, though for electrons only narrowly without the gaps of over 5 eV, but those between two metals on one substrate didn't: they were 0.44 eV off against 0.38, though 70% of those measured at 0.2 eV or more had the right sign. The works were compared with those of 62 pairs, mostly from liquid drops on ceramics or glass and then raised by 28% (the median by which the solid metals' calculated surface energies exceed their liquids' measured surface tensions), and were 0.76 J/m² too high on average, most of all on nitrides, SiC and diamond, and their differences were worse than predicting none (1.04 against 0.54 J/m²). The dipole is unchecked. Where two metals' barriers were calculated to differ by 0.65 eV or more, the measured difference was typically a third of that, so a ranking of metals is the calculation's, and may not hold in real contacts. The 25 electron barriers that were calculated at 0.6 eV or less, with 1.5 eV or more for holes, were 0.5 eV too low on average. About a fifth of the library was added after this comparison: most of its magnets, ordered alloys and semimetals, every crystal of over 24 atoms, and those with Pr, Nd or a noble gas. Eleven electron barriers with those metals, seven of them Cr's, were then 0.77 eV off, or 0.43 without Cr on BN, which was 2.2 eV too low. Three more were stopped unfinished.", "properties": {"electron barrier": {"bar": "missed, with an error in a change of substrate of 0.63 eV, against a bar of 0.40 and 1.31 for predicting no change", "least_change_taken_as_resolved": "0.65 eV"}, "hole barrier": {"bar": "missed, with an error in a change of substrate of 0.80 eV, against a bar of 0.40 and 1.71 for predicting no change", "least_change_taken_as_resolved": "0.8 eV"}}, "failed": {"a barrier's change between two metals on one substrate": "an error of 0.44 eV, against a bar of 0.40 and 0.38 for predicting no change", "work of separation": "an error in a change of 1.04 J/m², against a bar of 0.45 and 0.54 for predicting no change"}}, "warnings": ["Cu₃TaTe₄'s bare levels, and so the dipole, are those of its partly filled plane, and may be far from a real surface's.", "The 4f electrons of Ho are held in the core, as for a trivalent atom, by pslibrary's PAW files with an added f projector that was set by agreement with VASP.", "Nothing tests whether the two crystals would react, or whether this interface could be grown. Other faces, endings or oxygen contents can give very different values."], "caution": "Some of these results are doubtful; see the notes after them.", "substrate": {"formula": "Cu3TaTe4", "space_group": "P-43m", "lattice_lengths_A": [5.907, 5.907, 5.907], "face": "(100)", "cells_in_the_ending": 2, "outer_planes_before_relaxing": "Cu, Te₄ at 1.4 Å, Cu₄Ta₂ at 3.0 Å", "hse06_gap_eV": 1.63, "r2scan_rvv10_gap_without_spin_orbit_coupling_eV": 1.26, "spin_orbit_coupling_included": true, "bare_ionisation_energy_eV": 5.09, "bare_electron_affinity_eV": 3.46}, "film": {"formula": "HoMg", "space_group": "Pm-3m", "lattice_lengths_A": [3.764, 3.764, 3.764], "face": "(100)", "cells_in_the_ending": 1, "outer_planes_before_relaxing": "Ho, Mg at 1.9 Å", "note": "The lattice lengths are the unstrained crystal's, and the bare levels the strained film's.", "bare_work_function_eV": 3.03}, "fit": "10 cells of HoMg(100) on 4 of Cu₃TaTe₄(100), with [03-1] along [001], in 139.6 Å² and 208 atoms; the film is strained by −0.7% and −0.7% in the plane and +1.0% along its normal", "values": {"electron_barrier_eV": 0.67, "hole_barrier_eV": 0.96, "work_of_separation_J_per_m2": 1.91, "shortest_distance_across_A": 2.62, "interface_dipole_eV": -1.1}, "standard_errors": {}, "definitions": {"electron_barrier_eV": "The substrate's conduction edge less the Fermi level.", "hole_barrier_eV": "The Fermi level less the substrate's valence edge.", "work_of_separation_J_per_m2": "The energy to part the interface into two relaxed slabs, with the film still strained.", "shortest_distance_across_A": "The shortest distance between an atom of the substrate and one of the film.", "interface_dipole_eV": "How far joining raises the film's levels against the substrate's, from where a common vacuum level puts them."}, "search": ["the learned potential PET-MAD, with D3's dispersion, relaxed 32 placings of 2 pairs of endings, and has a work of separation of 1.98 J/m² for this one", "Cu₃TaTe₄(100) is made neutral by a partly filled outer plane, and ends, before relaxing and in 2 cells of its face, in Cu, Te₄ at 1.4 Å, Cu₄Ta₂ at 3.0 Å", "HoMg ends, before relaxing and in one cell of its face, in Ho, Mg at 1.9 Å", "the potential has no spin, and was given Y in place of Ho"], "other_endings": ["in the same DFT with HoMg ending in Mg, Ho at 1.9 Å, which ranks 1.09 J/m² behind: electron barrier 0.40 eV, hole barrier 1.24 eV, dipole −0.30 eV and work of separation 0.83 J/m² (its joined cell's furthest atom, of Cu, moved 2.72 Å; less sure, for a rearranged joined cell and a rearranged bare slab)"], "bonding": "shortest distance across 2.62 Å (Ho–Cu, the film's atom first); contacts within 1.17 times their covalent radii and 0.7 Å of both atoms' shortest: Ho–Cu 7.2 per nm² at 2.62–3.61 Å, Mg–Cu 1.4 per nm² at 2.67–3.11 Å, Ho–Te 18.6 per nm² at 2.93–3.26 Å, Mg–Te 1.4 per nm² at 3.14–3.23 Å, Ho–Ta 1.4 per nm² at 3.56–3.61 Å", "structure": {"cell_A": [[0.0, 11.815, 0.0], [-11.815, 0.0, 0.0], [0.0, 0.0, 51.2]], "symbols": "Cu Te Te Te Te Cu Cu Ta Cu Cu Ta Te Te Te Te Cu Cu Te Te Te Te Cu Cu Ta Cu Cu Ta Te Te Te Te Cu Cu Te Te Te Te Cu Cu Ta Cu Cu Ta Te Te Te Te Cu Cu Te Te Te Te Cu Cu Ta Cu Cu Ta Te Te Te Te Cu Cu Te Te Te Te Cu Cu Ta Cu Cu Ta Te Te Te Te Cu Cu Te Te Te Te Cu Cu Ta Cu Cu Ta Te Te Te Te Cu Cu Te Te Te Te Cu Cu Ta Cu Cu Ta Te Te Te Te Cu Cu Te Te Te Te Cu Cu Ta Cu Cu Ta Te Te Te Te Cu Mg Ho Mg Ho Mg Ho Mg Ho Mg Ho Mg Ho Mg Ho Mg Ho Mg Ho Mg Ho Mg Ho Mg Ho Mg Ho Mg Ho Mg Ho Mg Ho Mg Ho Mg Ho Mg Ho Mg Ho Mg Ho Mg Ho Mg Ho Mg Ho Mg Ho Mg Ho Mg Ho Mg Ho Mg Ho Mg Ho Mg Ho Mg Ho Mg Ho Mg Ho Mg Ho Mg Ho Mg Ho Mg Ho Mg Ho Mg Ho", "substrate_atoms": 128, "positions_from_the_learned_potential_A": [[-2.96, 2.95, 6.88], [-1.37, 4.52, 7.95], [-4.54, 1.39, 7.95], [-7.37, 4.46, 7.9], [-10.35, 1.45, 7.9], [-11.8, 2.9, 9.46], [-2.96, 11.81, 9.47], [-2.96, 2.95, 9.5], [-5.93, 3.0, 9.47], [-8.87, 11.81, 9.45], [-8.86, 2.95, 9.44], [-4.49, 4.49, 11.01], [-1.43, 1.41, 11.01], [-10.4, 4.48, 11.0], [-7.33, 1.42, 10.99], [-2.95, 2.95, 12.41], [-8.86, 2.95, 12.41], [-1.42, 4.48, 13.84], [-4.48, 1.42, 13.84], [-7.33, 4.48, 13.84], [-10.39, 1.42, 13.84], [0.0, 2.95, 15.37], [-2.95, 0.0, 15.37], [-2.95, 2.95, 15.37], [-5.91, 2.95, 15.37], [-8.86, 0.0, 15.37], [-8.86, 2.95, 15.37], [-4.48, 4.48, 16.9], [-1.42, 1.42, 16.9], [-10.39, 4.48, 16.9], [-7.33, 1.42, 16.9], [-2.95, 2.95, 18.32], [-8.86, 2.95, 18.32], [-1.42, 4.48, 19.75], [-4.48, 1.42, 19.75], [-7.33, 4.48, 19.75], [-10.39, 1.42, 19.75], [0.0, 2.95, 21.28], [-2.95, 0.0, 21.28], [-2.95, 2.95, 21.28], [-5.91, 2.95, 21.28], [-8.86, 0.0, 21.28], [-8.86, 2.95, 21.28], [-4.48, 4.48, 22.81], [-1.42, 1.42, 22.81], [-10.39, 4.48, 22.81], [-7.33, 1.42, 22.81], [-2.95, 2.95, 24.23], [-8.86, 2.95, 24.23], [-1.37, 4.58, 25.47], [-4.51, 1.48, 25.7], [-7.23, 4.39, 25.66], [-10.32, 1.52, 25.71], [-11.67, 3.22, 27.01], [-2.75, 0.13, 27.05], [-2.74, 2.93, 27.05], [-5.98, 2.9, 27.4], [-9.06, 11.71, 27.16], [-8.7, 2.95, 27.39], [-4.23, 4.2, 28.82], [-1.01, 1.51, 28.64], [-10.46, 4.81, 28.64], [-8.38, 0.9, 29.43], [-7.3, 4.4, 29.32], [-2.96, 8.86, 6.88], [-1.37, 10.42, 7.95], [-4.54, 7.3, 7.95], [-7.37, 10.37, 7.9], [-10.35, 7.36, 7.9], [-11.8, 8.81, 9.46], [-2.96, 5.91, 9.47], [-2.96, 8.86, 9.5], [-5.93, 8.91, 9.47], [-8.87, 5.91, 9.45], [-8.86, 8.86, 9.44], [-4.49, 10.4, 11.01], [-1.43, 7.32, 11.01], [-10.4, 10.39, 11.0], [-7.33, 7.33, 10.99], [-2.95, 8.86, 12.41], [-8.86, 8.86, 12.41], [-1.42, 10.39, 13.84], [-4.48, 7.33, 13.84], [-7.33, 10.39, 13.84], [-10.39, 7.33, 13.84], [0.0, 8.86, 15.37], [-2.95, 5.91, 15.37], [-2.95, 8.86, 15.37], [-5.91, 8.86, 15.37], [-8.86, 5.91, 15.37], [-8.86, 8.86, 15.37], [-4.48, 10.39, 16.9], [-1.42, 7.33, 16.9], [-10.39, 10.39, 16.9], [-7.33, 7.33, 16.9], [-2.95, 8.86, 18.32], [-8.86, 8.86, 18.32], [-1.42, 10.39, 19.75], [-4.48, 7.33, 19.75], [-7.33, 10.39, 19.75], [-10.39, 7.33, 19.75], [0.0, 8.86, 21.28], [-2.95, 5.91, 21.28], [-2.95, 8.86, 21.28], [-5.91, 8.86, 21.28], [-8.86, 5.91, 21.28], [-8.86, 8.86, 21.28], [-4.48, 10.39, 22.81], [-1.42, 7.33, 22.81], [-10.39, 10.39, 22.81], [-7.33, 7.33, 22.81], [-2.95, 8.86, 24.23], [-8.86, 8.86, 24.23], [-1.42, 10.36, 25.55], [-4.54, 7.37, 25.55], [-7.45, 10.43, 25.71], [-10.29, 7.21, 25.64], [-0.32, 8.38, 26.96], [-3.02, 5.84, 26.94], [-3.03, 8.93, 27.09], [-5.82, 9.08, 27.04], [-8.63, 5.91, 27.16], [-8.84, 8.73, 27.34], [-4.45, 10.76, 28.63], [-1.96, 7.2, 28.89], [-10.99, 10.26, 28.22], [-6.77, 7.21, 28.53], [-9.5, 9.19, 29.91], [-3.76, 3.31, 44.32], [-1.4, 4.49, 42.33], [-3.77, 3.31, 40.39], [-1.4, 4.49, 38.48], [-3.76, 3.31, 36.58], [-1.42, 4.47, 34.79], [-3.63, 3.46, 32.63], [-1.37, 4.34, 30.18], [-7.31, 4.49, 44.32], [-4.94, 5.67, 42.33], [-7.31, 4.49, 40.39], [-4.95, 5.67, 38.48], [-7.31, 4.49, 36.58], [-4.94, 5.72, 34.64], [-7.21, 4.5, 32.65], [-5.11, 6.06, 30.89], [-10.85, 5.67, 44.32], [-8.49, 6.85, 42.33], [-10.85, 5.67, 40.39], [-8.49, 6.86, 38.48], [-10.85, 5.67, 36.58], [-8.56, 6.81, 34.57], [-11.11, 5.55, 32.7], [-8.73, 6.68, 30.73], [-4.95, 11.58, 44.32], [-2.58, 0.95, 42.33], [-4.95, 11.58, 40.39], [-2.58, 0.95, 38.48], [-4.95, 11.58, 36.58], [-2.66, 0.94, 34.62], [-5.19, 11.45, 32.7], [-2.87, 0.73, 30.84], [-8.49, 0.95, 44.32], [-6.13, 2.13, 42.33], [-8.49, 0.95, 40.39], [-6.13, 2.13, 38.48], [-8.49, 0.95, 36.58], [-6.09, 2.16, 34.56], [-8.3, 0.72, 32.65], [-6.01, 2.29, 30.57], [-0.22, 2.13, 44.32], [-9.67, 3.31, 42.33], [-0.22, 2.13, 40.39], [-9.67, 3.31, 38.48], [-0.22, 2.13, 36.58], [-9.64, 3.27, 34.59], [-0.41, 2.3, 32.69], [-9.56, 3.21, 30.98], [-6.13, 8.03, 44.32], [-3.76, 9.22, 42.33], [-6.13, 8.04, 40.39], [-3.76, 9.22, 38.48], [-6.13, 8.04, 36.58], [-3.74, 9.17, 34.62], [-6.26, 8.19, 32.8], [-3.5, 9.05, 30.93], [-9.67, 9.22, 44.32], [-7.31, 10.4, 42.33], [-9.67, 9.22, 40.39], [-7.31, 10.4, 38.48], [-9.67, 9.22, 36.58], [-7.32, 10.4, 34.8], [-9.41, 9.41, 32.58], [-6.97, 10.02, 30.25], [-1.4, 10.4, 44.32], [-10.85, 11.58, 42.33], [-1.4, 10.4, 40.39], [-10.85, 11.58, 38.48], [-1.4, 10.4, 36.58], [-10.84, 11.65, 34.6], [-1.38, 10.46, 32.78], [-11.06, 11.76, 30.83], [-2.58, 6.85, 44.32], [-0.22, 8.03, 42.33], [-2.58, 6.85, 40.39], [-0.22, 8.04, 38.48], [-2.58, 6.86, 36.58], [-0.17, 8.07, 34.6], [-2.41, 6.61, 32.72], [-0.03, 8.26, 30.88]], "relaxed_positions_A": [[-2.96, 2.95, 6.88], [-1.37, 4.52, 7.95], [-4.54, 1.39, 7.95], [-7.37, 4.46, 7.9], [-10.35, 1.45, 7.9], [-11.8, 2.9, 9.46], [-2.96, 11.81, 9.47], [-2.96, 2.95, 9.5], [-5.93, 3.0, 9.47], [-8.87, 11.81, 9.45], [-8.86, 2.95, 9.44], [-4.49, 4.49, 11.01], [-1.43, 1.41, 11.01], [-10.4, 4.48, 11.0], [-7.33, 1.42, 10.99], [-2.95, 2.95, 12.41], [-8.86, 2.95, 12.41], [-1.42, 4.48, 13.84], [-4.48, 1.42, 13.84], [-7.33, 4.48, 13.84], [-10.39, 1.42, 13.84], [0.0, 2.95, 15.37], [-2.95, 0.0, 15.37], [-2.95, 2.95, 15.37], [-5.91, 2.95, 15.37], [-8.86, 0.0, 15.37], [-8.86, 2.95, 15.37], [-4.48, 4.48, 16.9], [-1.42, 1.42, 16.9], [-10.39, 4.48, 16.9], [-7.33, 1.42, 16.9], [-2.95, 2.95, 18.32], [-8.86, 2.95, 18.32], [-1.42, 4.48, 19.75], [-4.48, 1.42, 19.75], [-7.33, 4.48, 19.75], [-10.39, 1.42, 19.75], [0.0, 2.95, 21.28], [-2.95, 0.0, 21.28], [-2.95, 2.95, 21.28], [-5.91, 2.95, 21.28], [-8.86, 0.0, 21.28], [-8.86, 2.95, 21.28], [-4.48, 4.48, 22.81], [-1.42, 1.42, 22.81], [-10.39, 4.48, 22.81], [-7.33, 1.42, 22.81], [-2.95, 2.95, 24.23], [-8.86, 2.95, 24.23], [-1.3, 4.48, 25.51], [-4.51, 1.62, 25.83], [-7.19, 4.34, 25.69], [-10.25, 1.52, 25.77], [-11.61, 3.17, 27.12], [-2.69, 0.21, 27.08], [-2.64, 2.9, 27.2], [-6.04, 2.9, 27.66], [-9.21, 11.46, 27.12], [-8.64, 2.99, 27.5], [-4.04, 3.47, 29.43], [-0.84, 1.46, 28.75], [-10.45, 4.91, 28.66], [-8.61, 0.73, 29.4], [-7.41, 4.33, 29.48], [-2.96, 8.86, 6.88], [-1.37, 10.42, 7.95], [-4.54, 7.3, 7.95], [-7.37, 10.37, 7.9], [-10.35, 7.36, 7.9], [-11.8, 8.81, 9.46], [-2.96, 5.91, 9.47], [-2.96, 8.86, 9.5], [-5.93, 8.91, 9.47], [-8.87, 5.91, 9.45], [-8.86, 8.86, 9.44], [-4.49, 10.4, 11.01], [-1.43, 7.32, 11.01], [-10.4, 10.39, 11.0], [-7.33, 7.33, 10.99], [-2.95, 8.86, 12.41], [-8.86, 8.86, 12.41], [-1.42, 10.39, 13.84], [-4.48, 7.33, 13.84], [-7.33, 10.39, 13.84], [-10.39, 7.33, 13.84], [0.0, 8.86, 15.37], [-2.95, 5.91, 15.37], [-2.95, 8.86, 15.37], [-5.91, 8.86, 15.37], [-8.86, 5.91, 15.37], [-8.86, 8.86, 15.37], [-4.48, 10.39, 16.9], [-1.42, 7.33, 16.9], [-10.39, 10.39, 16.9], [-7.33, 7.33, 16.9], [-2.95, 8.86, 18.32], [-8.86, 8.86, 18.32], [-1.42, 10.39, 19.75], [-4.48, 7.33, 19.75], [-7.33, 10.39, 19.75], [-10.39, 7.33, 19.75], [0.0, 8.86, 21.28], [-2.95, 5.91, 21.28], [-2.95, 8.86, 21.28], [-5.91, 8.86, 21.28], [-8.86, 5.91, 21.28], [-8.86, 8.86, 21.28], [-4.48, 10.39, 22.81], [-1.42, 7.33, 22.81], [-10.39, 10.39, 22.81], [-7.33, 7.33, 22.81], [-2.95, 8.86, 24.23], [-8.86, 8.86, 24.23], [-1.47, 10.51, 25.45], [-4.41, 7.43, 25.7], [-7.42, 10.38, 25.71], [-10.18, 7.15, 25.58], [-0.41, 8.09, 26.75], [-2.22, 6.43, 26.77], [-2.8, 8.97, 27.16], [-5.8, 9.07, 27.14], [-8.59, 5.87, 27.16], [-8.74, 8.66, 27.37], [-4.45, 10.78, 28.59], [-2.59, 6.92, 29.32], [-11.15, 9.93, 28.12], [-6.71, 7.09, 28.53], [-9.57, 9.11, 29.86], [-3.85, 3.25, 44.13], [-1.49, 4.43, 42.14], [-3.86, 3.25, 40.2], [-1.49, 4.44, 38.28], [-3.85, 3.25, 36.38], [-1.5, 4.41, 34.58], [-3.76, 3.38, 32.56], [-1.25, 4.27, 30.24], [-7.4, 4.43, 44.13], [-5.03, 5.62, 42.14], [-7.4, 4.44, 40.2], [-5.04, 5.62, 38.28], [-7.4, 4.44, 36.38], [-5.01, 5.65, 34.5], [-7.34, 4.47, 32.59], [-5.18, 5.9, 30.79], [-10.94, 5.62, 44.13], [-8.58, 6.8, 42.14], [-10.94, 5.62, 40.2], [-8.58, 6.8, 38.28], [-10.94, 5.62, 36.38], [-8.61, 6.75, 34.49], [-11.1, 5.56, 32.64], [-8.72, 6.68, 30.75], [-5.04, 11.52, 44.13], [-2.67, 0.89, 42.14], [-5.04, 11.52, 40.2], [-2.67, 0.89, 38.28], [-5.04, 11.52, 36.38], [-2.75, 0.88, 34.48], [-5.24, 11.45, 32.66], [-2.93, 0.79, 30.75], [-8.58, 0.89, 44.13], [-6.22, 2.07, 42.14], [-8.58, 0.89, 40.2], [-6.22, 2.07, 38.28], [-8.58, 0.89, 36.38], [-6.21, 2.12, 34.45], [-8.5, 0.66, 32.63], [-6.34, 2.11, 30.64], [-0.31, 2.07, 44.13], [-9.76, 3.25, 42.14], [-0.31, 2.07, 40.2], [-9.76, 3.25, 38.28], [-0.31, 2.07, 36.38], [-9.74, 3.21, 34.47], [-0.46, 2.12, 32.62], [-9.67, 3.11, 30.91], [-6.22, 7.98, 44.13], [-3.85, 9.16, 42.14], [-6.22, 7.98, 40.2], [-3.85, 9.16, 38.28], [-6.22, 7.98, 36.38], [-3.82, 9.12, 34.54], [-6.3, 8.08, 32.72], [-3.69, 9.14, 30.96], [-9.76, 9.16, 44.13], [-7.4, 10.34, 42.14], [-9.76, 9.16, 40.2], [-7.4, 10.34, 38.28], [-9.76, 9.16, 36.38], [-7.4, 10.33, 34.66], [-9.58, 9.28, 32.52], [-7.09, 9.91, 30.12], [-1.49, 10.34, 44.13], [-10.94, 11.52, 42.14], [-1.49, 10.34, 40.2], [-10.94, 11.52, 38.28], [-1.49, 10.34, 36.38], [-10.96, 11.58, 34.5], [-1.49, 10.41, 32.71], [-11.18, 11.55, 30.76], [-2.67, 6.8, 44.13], [-0.31, 7.98, 42.14], [-2.67, 6.8, 40.2], [-0.31, 7.98, 38.28], [-2.67, 6.8, 36.38], [-0.26, 8.02, 34.46], [-2.54, 6.64, 32.64], [-0.2, 8.2, 30.7]], "largest_force_eV_per_A": 0.064}, "notes_on_the_results": {"known_limit": "The crystals have begun to react or mix, which the values include, where atoms have lost at least half of their shortest bonds to their own crystal and are bonded to the other: 1 Te of Cu₃TaTe₄ (from Cu to Ho). Against measurements of liquid metals on crystals with a gap, this method's works of separation did worse than predicting no change. They are those of ideal, clean faces, and can be many times the measured ones, above all on diamond, SiC and nitrides. Where our DFT code holds a lanthanide's 4f shell in the core, it uses pslibrary's PAW files with an added f projector. That projector was set by agreement with VASP, so a repeat in VASP isn't wholly independent.", "warnings": ["The joined cell has rearranged, moving an atom of Cu in Cu₃TaTe₄ by 2.1 Å, and another search could end elsewhere.", "Alone, the slab of Cu₃TaTe₄ has rearranged, moving an atom of Cu by 3.6 Å. Its bare levels are that slab's, and the work is measured against it."]}, "run_times": ["structure search with the learned potential PET-MAD and D3 (208 atoms): 365 s on 16 vCPUs (AMD EPYC).", "r²SCAN+rVV10 potentials and edges of a bulk crystal in our DFT code (8 atoms): 8 s on 16 vCPUs (AMD EPYC).", "HSE06 band edges of a bulk crystal in our DFT code (8 atoms): 18 s on 16 vCPUs (AMD EPYC).", "r²SCAN+rVV10 relaxation of a slab in our DFT code, 5 runs (80 to 208 atoms): 58 to 1,933 s each on 16 vCPUs (AMD EPYC, Intel Xeon).", "r²SCAN+rVV10 single point of a slab in our DFT code, 3 runs (128 to 208 atoms): 224 to 1,625 s each on 60 vCPUs (AMD EPYC).", "r²SCAN+rVV10 single point of a slab in our DFT code, 2 runs (80 atoms): 49 to 55 s each on 16 vCPUs (AMD EPYC)."]}